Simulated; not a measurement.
{"series": "Pt clusters on monolayer MoS₂", "what_changes": "the number of atoms", "about": "These values are gathered from the members' own records, and the series may have further members that aren't given here. A pair of members is compared in the methods that have both. The methods disagree on it if two put it in opposite orders, each by more than any stated margin, and it's otherwise too close to tell if one is within that margin. Signs are counted likewise. A percentage is null where the mean size is within the margin. Agreement between methods doesn't show that they're right.", "quantities": [{"quantity": "heaped less flat, for the whole cluster (positive if flat is lower), in eV", "methods_and_checks": ["Slab DFT in our DFT code, on the lowest flat and heaped clusters that a search with learned potentials and DFT found. Each semilocal method relaxed those, and any hybrid's or VASP's values are single points. A positive binding is a gain. One that breaks or much stretches a bond of the slab counts as reacted, and is used only where no other was found, or where most clusters react. A cluster is heaped if an atom sits on top of others, or stands over 1.2 Å above one and clearly further from the slab, so an upright one counts. Any other is called flat, and can be tilted, puckered or even three-dimensional. Either may be a saddle. This method missed our own marks against measurements. In r²SCAN+rVV10, dimers' binding on metals had a median error of 47% (0.09 eV; always guessing the measured median gives 34%), too strong in 6 of 14, with the right sign in 10 of 11 changes over 0.1 eV. Lone atoms' binding, nearly all on metals, had a median error of 26% (0.53 eV; always guessing the measured median gives 15%), too strong in 21 of 26, with the right sign in 48 of 62 changes over 0.1 eV. Whether the flat cluster of six is the lower gave the observed wetting in 50 of 59 pairs, and wrongly said 'wets' in 9 and 'does not wet' in 0, while guessing that metals alone are wetted gets 50. No nitride, silica or passivated face was among these. The search can miss a form's lowest cluster, and the slab, its mesh or a sheet's cell can be too small. A search of twice the effort from another seed, on 25 random pairs whose surface mostly stays intact, ended over 0.1 eV lower for 8 of 129 structures and as much higher for 1 (by at most 1.2 eV, or 11% of that one's binding against free atoms). It found 6 forms that the first hadn't, and missed 3. With a denser mesh (and a metal one layer thicker) or a wider sheet, the binding per atom of 12 clusters of four against free atoms moved by at most 0.09 eV (2%). Heaped less flat moved by at most 0.11 eV (10% of its mean size), but for one case whose new search missed the lowest heap, by 2.0 eV."], "members": [{"member": "2 atoms", "note": "Its own record lists doubts.", "r²SCAN+rVV10": 0.69, "PBEsol": 1.05, "rev-vdW-DF2": 0.67, "HSE06+D3(BJ)": 1.1}, {"member": "3 atoms", "note": "Its own record lists doubts.", "r²SCAN+rVV10": -0.45, "PBEsol": 0.11, "rev-vdW-DF2": -0.5}, {"member": "4 atoms", "note": "Its own record lists doubts.", "r²SCAN+rVV10": -1.42, "PBEsol": -1.34, "rev-vdW-DF2": -1.31, "HSE06+D3(BJ)": -1.37}, {"member": "5 atoms", "note": "Its own record lists doubts.", "r²SCAN+rVV10": -1.24, "PBEsol": -1.16, "rev-vdW-DF2": -1.18}, {"member": "6 atoms", "note": "Its own record lists doubts.", "r²SCAN+rVV10": -1.21, "PBEsol": -1.03, "rev-vdW-DF2": -1.11, "HSE06+D3(BJ)": -0.93}], "agreement": {"margin": 0.05, "all methods": {"on_each_member's_sign": {"agree": 4, "disagree": 1}, "on_each_pair's_order": {"agree": 9, "disagree": 0, "too_close_to_tell": 1}}, "PBEsol against r²SCAN+rVV10": {"on_each_member's_sign": {"agree": 4, "disagree": 1}, "on_each_pair's_order": {"agree": 9, "disagree": 0, "too_close_to_tell": 1}, "mean_difference": 0.252, "mean_absolute_difference_as_percent_of_the_mean_size": 25.1, "mean_absolute_difference_in_changes_between_members_as_percent_of_their_mean_size": 24.8}, "rev-vdW-DF2 against r²SCAN+rVV10": {"on_each_member's_sign": {"agree": 5, "disagree": 0}, "on_each_pair's_order": {"agree": 9, "disagree": 0, "too_close_to_tell": 1}, "mean_difference": 0.04, "mean_absolute_difference_as_percent_of_the_mean_size": 6.8, "mean_absolute_difference_in_changes_between_members_as_percent_of_their_mean_size": 8.8}, "HSE06+D3(BJ) against r²SCAN+rVV10": {"on_each_member's_sign": {"agree": 3, "disagree": 0}, "on_each_pair's_order": {"agree": 3, "disagree": 0}, "mean_difference": 0.247, "mean_absolute_difference_as_percent_of_the_mean_size": 22.3, "mean_absolute_difference_in_changes_between_members_as_percent_of_their_mean_size": 17.1}}}, {"quantity": "binding of the last atom, against a lone adatom, in eV", "methods_and_checks": ["Slab DFT in our DFT code, on the lowest flat and heaped clusters that a search with learned potentials and DFT found. Each semilocal method relaxed those, and any hybrid's or VASP's values are single points. A positive binding is a gain. One that breaks or much stretches a bond of the slab counts as reacted, and is used only where no other was found, or where most clusters react. A cluster is heaped if an atom sits on top of others, or stands over 1.2 Å above one and clearly further from the slab, so an upright one counts. Any other is called flat, and can be tilted, puckered or even three-dimensional. Either may be a saddle. This method missed our own marks against measurements. In r²SCAN+rVV10, dimers' binding on metals had a median error of 47% (0.09 eV; always guessing the measured median gives 34%), too strong in 6 of 14, with the right sign in 10 of 11 changes over 0.1 eV. Lone atoms' binding, nearly all on metals, had a median error of 26% (0.53 eV; always guessing the measured median gives 15%), too strong in 21 of 26, with the right sign in 48 of 62 changes over 0.1 eV. Whether the flat cluster of six is the lower gave the observed wetting in 50 of 59 pairs, and wrongly said 'wets' in 9 and 'does not wet' in 0, while guessing that metals alone are wetted gets 50. No nitride, silica or passivated face was among these. The search can miss a form's lowest cluster, and the slab, its mesh or a sheet's cell can be too small. A search of twice the effort from another seed, on 25 random pairs whose surface mostly stays intact, ended over 0.1 eV lower for 8 of 129 structures and as much higher for 1 (by at most 1.2 eV, or 11% of that one's binding against free atoms). It found 6 forms that the first hadn't, and missed 3. With a denser mesh (and a metal one layer thicker) or a wider sheet, the binding per atom of 12 clusters of four against free atoms moved by at most 0.09 eV (2%). Heaped less flat moved by at most 0.11 eV (10% of its mean size), but for one case whose new search missed the lowest heap, by 2.0 eV."], "members": [{"member": "2 atoms", "note": "Its own record lists doubts.", "r²SCAN+rVV10": 0.32, "PBEsol": 0.32, "rev-vdW-DF2": 0.3, "HSE06+D3(BJ)": 0.25}, {"member": "3 atoms", "note": "Its own record lists doubts.", "r²SCAN+rVV10": 1.33, "PBEsol": 0.83, "rev-vdW-DF2": 1.31}, {"member": "4 atoms", "note": "Its own record lists doubts.", "r²SCAN+rVV10": 2.02, "PBEsol": 1.69, "rev-vdW-DF2": 1.83}, {"member": "5 atoms", "note": "Its own record lists doubts.", "r²SCAN+rVV10": 1.16, "PBEsol": 1.08, "rev-vdW-DF2": 1.17}, {"member": "6 atoms", "note": "Its own record lists doubts.", "r²SCAN+rVV10": 1.65, "PBEsol": 1.43, "rev-vdW-DF2": 1.54}], "agreement": {"margin": 0.05, "all methods": {"on_each_member's_sign": {"agree": 5, "disagree": 0}, "on_each_pair's_order": {"agree": 9, "disagree": 1}}, "PBEsol against r²SCAN+rVV10": {"on_each_member's_sign": {"agree": 5, "disagree": 0}, "on_each_pair's_order": {"agree": 9, "disagree": 1}, "mean_difference": -0.226, "mean_absolute_difference_as_percent_of_the_mean_size": 17.4, "mean_absolute_difference_in_changes_between_members_as_percent_of_their_mean_size": 32.1}, "rev-vdW-DF2 against r²SCAN+rVV10": {"on_each_member's_sign": {"agree": 5, "disagree": 0}, "on_each_pair's_order": {"agree": 10, "disagree": 0}, "mean_difference": -0.066, "mean_absolute_difference_as_percent_of_the_mean_size": 5.4, "mean_absolute_difference_in_changes_between_members_as_percent_of_their_mean_size": 12.6}}}, {"quantity": "energy per atom over the bulk metal, in eV", "methods_and_checks": ["Slab DFT in our DFT code, on the lowest flat and heaped clusters that a search with learned potentials and DFT found. Each semilocal method relaxed those, and any hybrid's or VASP's values are single points. A positive binding is a gain. One that breaks or much stretches a bond of the slab counts as reacted, and is used only where no other was found, or where most clusters react. A cluster is heaped if an atom sits on top of others, or stands over 1.2 Å above one and clearly further from the slab, so an upright one counts. Any other is called flat, and can be tilted, puckered or even three-dimensional. Either may be a saddle. This method missed our own marks against measurements. In r²SCAN+rVV10, dimers' binding on metals had a median error of 47% (0.09 eV; always guessing the measured median gives 34%), too strong in 6 of 14, with the right sign in 10 of 11 changes over 0.1 eV. Lone atoms' binding, nearly all on metals, had a median error of 26% (0.53 eV; always guessing the measured median gives 15%), too strong in 21 of 26, with the right sign in 48 of 62 changes over 0.1 eV. Whether the flat cluster of six is the lower gave the observed wetting in 50 of 59 pairs, and wrongly said 'wets' in 9 and 'does not wet' in 0, while guessing that metals alone are wetted gets 50. No nitride, silica or passivated face was among these. The search can miss a form's lowest cluster, and the slab, its mesh or a sheet's cell can be too small. A search of twice the effort from another seed, on 25 random pairs whose surface mostly stays intact, ended over 0.1 eV lower for 8 of 129 structures and as much higher for 1 (by at most 1.2 eV, or 11% of that one's binding against free atoms). It found 6 forms that the first hadn't, and missed 3. With a denser mesh (and a metal one layer thicker) or a wider sheet, the binding per atom of 12 clusters of four against free atoms moved by at most 0.09 eV (2%). Heaped less flat moved by at most 0.11 eV (10% of its mean size), but for one case whose new search missed the lowest heap, by 2.0 eV."], "members": [{"member": "2 atoms", "note": "Its own record lists doubts.", "r²SCAN+rVV10": 2.84, "PBEsol": 2.65, "rev-vdW-DF2": 2.67}, {"member": "3 atoms", "note": "Its own record lists doubts.", "r²SCAN+rVV10": 2.45, "PBEsol": 2.42, "rev-vdW-DF2": 2.29}, {"member": "4 atoms", "note": "Its own record lists doubts.", "r²SCAN+rVV10": 2.09, "PBEsol": 2.1, "rev-vdW-DF2": 1.96}, {"member": "5 atoms", "note": "Its own record lists doubts.", "r²SCAN+rVV10": 2.04, "PBEsol": 2.02, "rev-vdW-DF2": 1.9}, {"member": "6 atoms", "note": "Its own record lists doubts.", "r²SCAN+rVV10": 1.92, "PBEsol": 1.92, "rev-vdW-DF2": 1.8}], "agreement": {"margin": 0.04, "all methods": {"on_each_member's_sign": {"agree": 5, "disagree": 0}, "on_each_pair's_order": {"agree": 10, "disagree": 0}}, "PBEsol against r²SCAN+rVV10": {"on_each_member's_sign": {"agree": 5, "disagree": 0}, "on_each_pair's_order": {"agree": 10, "disagree": 0}, "mean_difference": -0.046, "mean_absolute_difference_as_percent_of_the_mean_size": 2.2, "mean_absolute_difference_in_changes_between_members_as_percent_of_their_mean_size": 19.1}, "rev-vdW-DF2 against r²SCAN+rVV10": {"on_each_member's_sign": {"agree": 5, "disagree": 0}, "on_each_pair's_order": {"agree": 10, "disagree": 0}, "mean_difference": -0.144, "mean_absolute_difference_as_percent_of_the_mean_size": 6.3, "mean_absolute_difference_in_changes_between_members_as_percent_of_their_mean_size": 5.8}}}]}